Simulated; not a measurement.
{"formula": "Tl2HfSi3O9", "space_group": "P6_3/m", "property": "orbital make-up of the electronic states", "method": {"name": "r²SCAN, with Löwdin's projections of the states", "program": "our DFT code", "known_error": "In our tests on 61 crystals, our DFT code and VASP agreed within 0.05 eV on a centre and 1 point on a share nine times in ten, but another choice of orbitals often changes a share by 10 to 60% of itself, and typically moves a centre by 0.1 eV, or by 0.3 for an early metal's d and 0.7 for a metal's p."}, "notes": ["Our DFT code projects the states on free atoms' orbitals, made orthogonal by Löwdin's method, and our own script averages over energy, so counts and shares are approximate.", "A shell's centre is the mean energy of the middle 80% of its filled states, over all its element's atoms, and its marks are the means around their 10% and 90% points. Its count includes its share of the bonds, so a formally empty shell has one too.", "What a shell has below the lowest energy that is counted, as in the 2s bands of N, O and F, is left out, so its count can be short.", "Energies are from the valence-band top, and states are counted down to −12 eV, or −17 for Tl 6s. A shell may have gaps between its marks, so its centre is a mean and needn't be a level. Weight in a distant band can pull a mark far out, and the centre too.", "The shares of the highest filled and the lowest empty state are means over any states that are degenerate with them. Those within 0.3 eV can differ, since a flatter band nearby can outweigh that state.", "The rest of the states lies in shells that aren't named, such as most elements' outer s, or in no orbital, as between the atoms. Most metals' empty p shells aren't projected on, so their neighbours' counts and shares take in part of that weight.", "These states are calculated without spin–orbit coupling, which would split Hf 5d and Tl 6p.", "The remaining notes are on the crystal's structure and ground state.", "The gap in r²SCAN is typically 20 to 30% too narrow, by our tests.", "With spin–orbit coupling a gap in r²SCAN is usually too narrow, so it needn't be nearer the real one than the gap without."], "structure": {"cell": {"a": 7.011, "c": 10.2}, "sites": [["Tl", "4f", "1/3", "2/3", 0.0603], ["Hf", "2b", 0, 0, 0], ["Si", "6h", 0.3871, 0.1314, 0.25], ["O", "6h", 0.4909, 0.4001, 0.25], ["O", "12i", 0.0264, 0.7723, 0.6168]], "relaxed_in": "r²SCAN", "starting_structure": "a guess, made by putting other elements into another crystal's structure, and relaxing or resizing it with learned potentials"}, "values": {"filled_shells": {"Tl 6s": {"electrons_per_atom": 1.9, "centre_eV": -2.65, "lower_mark_eV": -4.8, "upper_mark_eV": -0.5}, "Tl 6p": {"electrons_per_atom": 0.5, "centre_eV": -2.84, "lower_mark_eV": -4.7, "upper_mark_eV": -1.0}, "Hf 5d": {"electrons_per_atom": 1.7, "centre_eV": -3.56, "lower_mark_eV": -5.5, "upper_mark_eV": -1.4}, "Si 3p": {"electrons_per_atom": 0.9, "centre_eV": -4.65, "lower_mark_eV": -6.9, "upper_mark_eV": -2.0}, "O 2p": {"electrons_per_atom": 5.1, "centre_eV": -2.75, "lower_mark_eV": -6.1, "upper_mark_eV": -0.7}}, "shares_within_0.3_eV_of_the_valence_band_top_percent": {"O 2p": 77, "Tl 6s": 19, "Tl 6p": 1, "Hf 5d": 1, "the rest": 2}, "shares_within_0.3_eV_of_the_conduction_band_bottom_percent": {"Tl 6p": 81, "O 2p": 6, "Tl 6s": 1, "Si 3p": 1, "Hf 5d": 1, "the rest": 9}, "shares_of_the_highest_filled_state_percent": {"O 2p": 77, "Tl 6s": 22, "the rest": 1}, "shares_of_the_lowest_empty_state_percent": {"Tl 6p": 84, "Tl 6s": 3, "O 2p": 3, "Si 3p": 1, "the rest": 9}}, "ground_state": {"method": "r²SCAN", "program": "our DFT code", "energy_above_hull_meV_per_atom": 0, "magnetic_order": "none"}, "run_times": {"this_property": ["Our DFT code, r²SCAN single point with density of states (30 atoms, 48 k-points, 486-point k-mesh for the density of states): 43 s on 16 vCPUs (Intel Xeon)."]}}